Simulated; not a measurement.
{"formula": "Nb3Te5", "space_group": "P1", "property": "magnetic ground state among collinear orders", "method": {"name": "r²SCAN+rVV10", "program": "dft", "known_error": "On metals with no moment on V to Ni or in an f shell in our tests, it told rightly whether a magnet has a net moment or is an antiferromagnet in 4 of 7, gave moments to 7 of 18 that have no magnetic order, and made weak magnets' moments several times too large. Its competing phases and elements may have used any of our builds. Put on one zero, their energies agreed within 0.13 meV per atom in nine of ten, but about one magnetic run in fifty ended in another state."}, "notes": ["The moments are spins alone, and a site's is that within a sphere whose radius is about 0.4 of its atom's shortest bond.", "A label such as Nb2 counts that element's sites, in the structure's order.", "The values with spin–orbit coupling rest on a further run, with no atom moved and the spins started along c. All the others leave it out."], "caution": "Some of these results are doubtful; see the notes after them.", "structure": {"cell": {"a": 6.515, "b": 7.964, "c": 8.819, "alpha": 107.95, "beta": 97.16, "gamma": 105.7}, "sites": [["Nb", "1a", 0, 0, 0], ["Nb", "1a", 0.0754, 0.3041, 0.7901], ["Nb", "1a", 0.196, 0.3879, 0.4086], ["Nb", "1a", 0.4077, 0.7843, 0.8021], ["Nb", "1a", 0.6023, 0.1874, 0.1958], ["Nb", "1a", 0.8089, 0.5806, 0.5998], ["Te", "1a", 0.0375, 0.6484, 0.9202], ["Te", "1a", 0.1075, 0.9411, 0.689], ["Te", "1a", 0.2314, 0.0307, 0.3035], ["Te", "1a", 0.3094, 0.3582, 0.1041], ["Te", "1a", 0.4586, 0.4277, 0.7085], ["Te", "1a", 0.5075, 0.7443, 0.4968], ["Te", "1a", 0.6367, 0.83, 0.1066], ["Te", "1a", 0.6937, 0.1499, 0.8901], ["Te", "1a", 0.8157, 0.2088, 0.491], ["Te", "1a", 0.9069, 0.5485, 0.2943]], "relaxed_in": "r²SCAN+rVV10", "starting_structure": "a guess, made by putting other elements into another crystal's structure, and relaxing or resizing it with learned potentials"}, "values": {"magnetic_order": "antiferromagnetic", "kind_of_order_is_decided_in_this_method": true, "net_moment_μB_per_formula_unit": 0.0, "site_moments_μB": {"Nb2": [0.44, -0.44], "Nb3": [0.05, -0.05], "Nb4": [0.04, -0.04], "Nb6": [0.05, -0.05]}, "with_spin_orbit": {"sizes_of_spin_moments_μB": {"Nb": {"from": 0.0, "to": 0.47}}}, "without_it_on_the_same_k_points": {"sizes_of_spin_moments_μB": {"Nb": {"from": 0.0, "to": 0.45}}}, "list_of_orders": [{"order": "the ground state's order (spins opposed in none of the Nb2–Nb2 pairs at 6.52 Å, all at 7.96 Å and none at 8.82 Å)", "energy_meV_per_magnetic_atom": -3.9}, {"order": "spins opposed in none of the Nb2–Nb2 pairs at 6.52 Å, none at 7.96 Å and all at 8.82 Å", "energy_meV_per_magnetic_atom": -1.5}, {"order": "parallel spins", "energy_meV_per_magnetic_atom": 0}, {"order": "spins opposed in none of the Nb2–Nb2 pairs at 6.52 Å, all at 7.96 Å and all at 8.82 Å", "energy_meV_per_magnetic_atom": 0.5}, {"order": "spins opposed in all of the Nb2–Nb2 pairs at 6.52 Å, all at 7.96 Å and all at 8.82 Å (0.2 μB on Nb)", "energy_meV_per_magnetic_atom": 9.4}]}, "ground_state": {"method": "r²SCAN+rVV10", "program": "dft", "energy_above_hull_meV_per_atom": 46}, "notes_on_the_results": {"notes": ["By their coarse meshes of k-points, the list's energies can be several meV off.", "Spins are parallel out to 6.52 Å, and opposed in all of the Nb2–Nb2 pairs at 7.96 Å and in half at 8.82 Å. The spins form alternating (010) layers, 7.2 Å apart. DFT often gives a metal weak moments that the real one lacks, so this one's may not be real.", "This is the lowest state found from ten collinear starts. The list's distances and energies, per magnetic atom, are from rougher runs with fewer k-points, on the structure relaxed from parallel spins. With the full k-points, and relaxed only where that promised a gain, this state lies 4.2 meV per magnetic atom below parallel spins. Relaxing this order promised next to no gain, so its structure is the one to which the parallel start relaxed. The list leaves out further states, from +10.3 up. The atoms that count as magnetic here are 1/6 of the Nb.", "Spin–orbit coupling takes the ground state's density of states at the Fermi level from 0.21 to 0.25 per eV per atom."]}}